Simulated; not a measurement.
{"material": "Im-3m Ta(110) on P2₁2₁2₁ Ag₂SiO₃(010)", "family": "metals on semiconductors and insulators", "design": {"substrate": "Ag2SiO3", "film": "Ta", "fit": 1}, "method": "One abrupt interface between two stoichiometric slabs in vacuum, at 0 K, with the film strained to the substrate. Indices are on the axes of each space group's standard setting. Each crystal was relaxed beforehand in r²SCAN+rVV10 in VASP. The learned potential PET-MAD ranked its faces and endings, and with D3 chose the arrangement, and but for magnetic metals and some other magnets set the film's thinning and inner displacements and each slab's far face, which DFT holds as they are. r²SCAN+rVV10 in our DFT code (PAW, 480 eV, dipole correction) relaxed up to 6 Å on each side of the interface, and the same atoms of each slab alone, for up to three pairs of endings. The values are those of the pair with the highest work of separation less the cost of its two cuts, which is the potential's less what the bare slabs gain in DFT. Band edges are those of the unstrained bulk crystals in HSE06, plus any spin–orbit shift from r²SCAN in VASP, lined up by the atoms' potentials in each slab's middle, and followed to the interface along any field there.", "check_against_measurements": {"summary": "The barriers were compared with published measurements on 249 pairs, whatever face was measured and with a pair's two barriers related by its measured gap, and were 0.45 eV off for electrons and 0.53 for holes (root mean square), with the largest misses on wide gaps. Their differences between two substrates under one metal beat predicting none, though for electrons only narrowly without the gaps of over 5 eV, but those between two metals on one substrate didn't: they were 0.44 eV off against 0.38, though 70% of those measured at 0.2 eV or more had the right sign. The works were compared with those of 62 pairs, mostly from liquid drops on ceramics or glass and then raised by 28% (the median by which the solid metals' calculated surface energies exceed their liquids' measured surface tensions), and were 0.76 J/m² too high on average, most of all on nitrides, SiC and diamond, and their differences were worse than predicting none (1.04 against 0.54 J/m²). The dipole is unchecked. Where two metals' barriers were calculated to differ by 0.65 eV or more, the measured difference was typically a third of that, so a ranking of metals is the calculation's, and may not hold in real contacts. The 25 electron barriers that were calculated at 0.6 eV or less, with 1.5 eV or more for holes, were 0.5 eV too low on average. About a fifth of the library was added after this comparison: most of its magnets, ordered alloys and semimetals, every crystal of over 24 atoms, and those with Pr, Nd or a noble gas. Eleven electron barriers with those metals, seven of them Cr's, were then 0.77 eV off, or 0.43 without Cr on BN, which was 2.2 eV too low. Three more were stopped unfinished.", "properties": {"electron barrier": {"bar": "missed, with an error in a change of substrate of 0.63 eV, against a bar of 0.40 and 1.31 for predicting no change", "least_change_taken_as_resolved": "0.65 eV"}, "hole barrier": {"bar": "missed, with an error in a change of substrate of 0.80 eV, against a bar of 0.40 and 1.71 for predicting no change", "least_change_taken_as_resolved": "0.8 eV"}}, "failed": {"a barrier's change between two metals on one substrate": "an error of 0.44 eV, against a bar of 0.40 and 0.38 for predicting no change", "work of separation": "an error in a change of 1.04 J/m², against a bar of 0.45 and 0.54 for predicting no change"}}, "known_limit": "Against measurements of liquid metals on crystals with a gap, this method's works of separation did worse than predicting no change. They are those of ideal, clean faces, and can be many times the measured ones, above all on diamond, SiC and nitrides.", "warnings": ["Nothing tests how far the two crystals would react in time, or whether this interface could be grown. Other faces, endings or oxygen contents can give very different values."], "caution": "Some of these results are doubtful; see the notes after them.", "substrate": {"formula": "Ag2SiO3", "space_group": "P2_12_12_1", "lattice_lengths_A": [4.551, 6.998, 9.953], "face": "(010)", "cells_in_the_ending": 1, "outer_planes_before_relaxing": "AgO, AgSiO at 1.7 Å, O at 2.0 Å, O₂ at 3.0 Å (the cut goes through a plane of Ag₂O, and leaves it partly filled, with AgO)", "on_the_relaxed_bare_face": "each element's outermost atom lies at a depth of 0.0 Å for O, 0.3 Å for Ag and 1.5 Å for Si", "hse06_gap_eV": 2.02, "r2scan_rvv10_gap_without_spin_orbit_coupling_eV": 0.99, "spin_orbit_coupling_included": true, "bare_ionisation_energy_eV": 6.85, "bare_electron_affinity_eV": 4.84}, "film": {"formula": "Ta", "space_group": "Im-3m", "lattice_lengths_A": [3.294, 3.294, 3.294], "face": "(110)", "cells_in_the_ending": 1, "outer_planes_before_relaxing": "Ta, Ta at 2.3 Å", "note": "The lattice lengths are the unstrained crystal's, and the bare levels the strained film's.", "bare_work_function_eV": 4.97}, "fit": "6 cells of Ta(110) on 1 of Ag₂SiO₃(010), with [1-10] along [100], in 45.3 Å² and 114 atoms; the film is strained by +0.7% and −2.3% in the plane and +0.8% along its normal", "values": {"electron_barrier_eV": -0.09, "hole_barrier_eV": 2.11, "work_of_separation_J_per_m2": 3.63, "shortest_distance_across_A": 2.11, "interface_dipole_eV": 0.23}, "standard_errors": {"electron_barrier_eV": 0.2, "hole_barrier_eV": 0.2, "interface_dipole_eV": 0.2}, "definitions": {"electron_barrier_eV": "The substrate's conduction edge less the Fermi level.", "hole_barrier_eV": "The Fermi level less the substrate's valence edge.", "work_of_separation_J_per_m2": "The energy to part the interface into two relaxed slabs, with the film still strained.", "shortest_distance_across_A": "The shortest distance between an atom of the substrate and one of the film.", "interface_dipole_eV": "How far joining raises the film's levels against the substrate's, from where a common vacuum level puts them.", "standard_errors": "Rough allowances for tied endings, a field in a slab, charge in r²SCAN's bands or a semimetal's gap on the k-mesh. They aren't statistical, and leave out the method's own error."}, "search": ["the learned potential PET-MAD, with D3's dispersion, relaxed 32 placings, and has a work of separation of 3.68 J/m² for this one", "Ag₂SiO₃ ends, before relaxing and in one cell of its face, in AgO, AgSiO at 1.7 Å, O at 2.0 Å, O₂ at 3.0 Å (the cut goes through a plane of Ag₂O, and leaves it partly filled, with AgO)"], "other_endings": [], "bonding": "shortest distance across 2.11 Å (Ta–O, the film's atom first); contacts within 1.17 times their covalent radii and 0.7 Å of both atoms' shortest: Ta–O 15.5 per nm² at 2.11–2.67 Å, Ta–Ag 11.0 per nm² at 2.78–3.06 Å", "structure": {"cell_A": [[4.551, 0.0, 0.0], [0.0, 9.953, 0.0], [0.0, 0.0, 50.4]], "symbols": "Ag O Ag Si O O O O Si Ag Ag O O Ag Ag Si O O O O Si Ag Ag O O Ag Ag Si O O O O Si Ag Ag O O Ag Ag Si O O O O Si Ag Ag O O Ag Ag Si O O O O Si Ag Ag O O Ag Ag Si O O O O Si Ag Ag O O Ag Ag Si O O O O Si Ag O Ag Ta Ta Ta Ta Ta Ta Ta Ta Ta Ta Ta Ta Ta Ta Ta Ta Ta Ta Ta Ta Ta Ta Ta Ta Ta Ta Ta Ta Ta Ta", "substrate_atoms": 84, "positions_from_the_learned_potential_A": [[1.98, 6.81, 7.79], [0.23, 5.71, 7.46], [0.62, 8.76, 9.24], [4.21, 5.6, 8.95], [3.55, 7.1, 9.28], [3.06, 4.46, 9.16], [0.78, 5.33, 10.14], [1.32, 2.73, 10.29], [1.98, 4.21, 10.37], [2.67, 1.15, 10.5], [2.32, 7.5, 10.99], [4.14, 9.67, 11.0], [2.63, 4.5, 11.82], [4.45, 2.78, 12.04], [4.12, 5.96, 12.41], [0.22, 9.34, 12.44], [0.86, 7.84, 12.54], [1.37, 0.5, 12.79], [3.65, 9.44, 13.64], [3.2, 2.1, 13.89], [2.51, 0.63, 13.98], [1.83, 3.81, 14.03], [2.18, 7.18, 14.3], [0.41, 5.34, 14.5], [1.86, 0.36, 15.42], [0.1, 2.2, 15.62], [0.45, 8.78, 15.89], [4.32, 5.61, 15.94], [3.62, 7.08, 16.03], [3.18, 4.46, 16.28], [0.9, 5.49, 17.14], [1.35, 2.88, 17.39], [2.04, 4.35, 17.47], [2.72, 1.17, 17.53], [2.37, 7.75, 17.79], [4.14, 9.59, 18.0], [2.69, 4.61, 18.92], [4.45, 2.77, 19.12], [4.1, 6.15, 19.39], [0.23, 9.32, 19.44], [0.93, 7.85, 19.53], [1.38, 0.51, 19.78], [3.65, 9.44, 20.64], [3.2, 2.1, 20.89], [2.51, 0.63, 20.97], [1.83, 3.81, 21.03], [2.18, 7.18, 21.29], [0.41, 5.34, 21.5], [1.86, 0.36, 22.42], [0.1, 2.2, 22.62], [0.45, 8.78, 22.89], [4.32, 5.61, 22.94], [3.62, 7.08, 23.03], [3.18, 4.46, 23.28], [0.9, 5.49, 24.14], [1.35, 2.88, 24.38], [2.04, 4.35, 24.47], [2.72, 1.17, 24.53], [2.37, 7.75, 24.79], [4.14, 9.59, 25.0], [2.69, 4.61, 25.91], [4.45, 2.77, 26.12], [4.1, 6.15, 26.38], [0.23, 9.32, 26.44], [0.93, 7.85, 26.53], [1.31, 0.5, 26.91], [3.6, 9.39, 27.6], [3.11, 2.13, 27.73], [2.54, 0.64, 28.01], [1.61, 4.39, 27.75], [2.31, 7.31, 28.27], [0.51, 7.78, 29.78], [2.16, 0.46, 29.56], [4.4, 2.72, 29.31], [1.59, 8.99, 31.38], [4.43, 6.77, 30.79], [3.63, 7.11, 32.22], [3.3, 5.84, 30.01], [1.05, 5.8, 31.53], [1.68, 3.8, 29.88], [2.27, 4.89, 30.86], [3.85, 0.57, 31.26], [3.14, 4.36, 32.14], [1.57, 2.04, 31.46], [4.22, 2.11, 42.94], [4.22, 3.77, 40.72], [4.22, 2.11, 38.34], [4.23, 3.78, 35.96], [4.28, 2.07, 33.68], [1.95, 3.77, 42.94], [1.94, 5.43, 40.72], [1.94, 3.77, 38.34], [1.95, 5.45, 35.98], [2.0, 3.71, 33.82], [4.22, 5.43, 42.94], [4.22, 7.09, 40.72], [4.22, 5.43, 38.34], [4.23, 7.1, 35.94], [4.29, 5.44, 33.62], [1.95, 7.09, 42.94], [1.94, 8.75, 40.72], [1.94, 7.09, 38.34], [1.95, 8.74, 35.98], [2.02, 7.14, 33.7], [4.22, 8.75, 42.94], [4.22, 0.45, 40.72], [4.22, 8.75, 38.34], [4.23, 0.45, 35.97], [4.26, 8.74, 33.62], [1.95, 0.45, 42.94], [1.94, 2.11, 40.72], [1.94, 0.45, 38.34], [1.95, 2.09, 36.03], [1.98, 0.45, 33.74]], "relaxed_positions_A": [[1.98, 6.81, 7.79], [0.23, 5.71, 7.46], [0.62, 8.76, 9.24], [4.21, 5.6, 8.95], [3.55, 7.1, 9.28], [3.06, 4.46, 9.16], [0.78, 5.33, 10.14], [1.32, 2.73, 10.29], [1.98, 4.21, 10.37], [2.67, 1.15, 10.5], [2.32, 7.5, 10.99], [4.14, 9.67, 11.0], [2.63, 4.5, 11.82], [4.45, 2.78, 12.04], [4.12, 5.96, 12.41], [0.22, 9.34, 12.44], [0.86, 7.84, 12.54], [1.37, 0.5, 12.79], [3.65, 9.44, 13.64], [3.2, 2.1, 13.89], [2.51, 0.63, 13.98], [1.83, 3.81, 14.03], [2.18, 7.18, 14.3], [0.41, 5.34, 14.5], [1.86, 0.36, 15.42], [0.1, 2.2, 15.62], [0.45, 8.78, 15.89], [4.32, 5.61, 15.94], [3.62, 7.08, 16.03], [3.18, 4.46, 16.28], [0.9, 5.49, 17.14], [1.35, 2.88, 17.39], [2.04, 4.35, 17.47], [2.72, 1.17, 17.53], [2.37, 7.75, 17.79], [4.14, 9.59, 18.0], [2.69, 4.61, 18.92], [4.45, 2.77, 19.12], [4.1, 6.15, 19.39], [0.23, 9.32, 19.44], [0.93, 7.85, 19.53], [1.38, 0.51, 19.78], [3.65, 9.44, 20.64], [3.2, 2.1, 20.89], [2.51, 0.63, 20.97], [1.83, 3.81, 21.03], [2.18, 7.18, 21.29], [0.41, 5.34, 21.5], [1.86, 0.36, 22.42], [0.1, 2.2, 22.62], [0.45, 8.78, 22.89], [4.32, 5.61, 22.94], [3.62, 7.08, 23.03], [3.18, 4.46, 23.28], [0.9, 5.49, 24.14], [1.35, 2.88, 24.38], [2.04, 4.35, 24.47], [2.72, 1.17, 24.53], [2.37, 7.75, 24.79], [4.14, 9.59, 25.0], [2.69, 4.61, 25.91], [4.45, 2.77, 26.12], [4.1, 6.15, 26.38], [0.23, 9.32, 26.44], [0.93, 7.85, 26.53], [1.32, 0.51, 26.89], [3.59, 9.41, 27.58], [3.13, 2.15, 27.73], [2.54, 0.67, 27.99], [1.57, 4.38, 27.75], [2.31, 7.35, 28.29], [0.46, 7.83, 29.79], [2.14, 0.46, 29.54], [4.19, 2.72, 29.56], [1.62, 8.97, 31.34], [4.42, 6.78, 30.79], [3.67, 7.1, 32.25], [3.31, 5.86, 30.01], [1.07, 5.83, 31.52], [1.66, 3.82, 29.86], [2.27, 4.9, 30.83], [3.87, 0.5, 31.31], [3.13, 4.4, 32.12], [1.61, 2.01, 31.42], [4.3, 2.07, 42.92], [4.29, 3.73, 40.7], [4.29, 2.07, 38.33], [4.29, 3.74, 35.98], [4.32, 2.02, 33.69], [2.02, 3.73, 42.92], [2.02, 5.39, 40.7], [2.02, 3.73, 38.33], [2.0, 5.4, 35.99], [2.04, 3.65, 33.77], [4.3, 5.39, 42.92], [4.29, 7.05, 40.7], [4.29, 5.39, 38.33], [4.29, 7.04, 35.98], [4.34, 5.39, 33.62], [2.02, 7.05, 42.92], [2.02, 8.7, 40.7], [2.02, 7.05, 38.33], [2.0, 8.71, 36.02], [2.03, 7.11, 33.67], [4.3, 8.7, 42.92], [4.29, 0.41, 40.7], [4.29, 8.71, 38.33], [4.29, 0.41, 36.02], [4.3, 8.7, 33.65], [2.02, 0.41, 42.92], [2.02, 2.07, 40.7], [2.02, 0.41, 38.33], [2.0, 2.06, 36.06], [2.0, 0.42, 33.72]], "largest_force_eV_per_A": 0.072}, "notes_on_the_results": {"warnings": ["Ag₂SiO₃'s bare levels, and so the dipole, are those of its partly filled plane, and may be far from a real surface's. So may the line-up, where the crystals hardly bond.", "The Fermi level has reached r²SCAN's own conduction band, whose carriers hold it back, so the barriers are less sure. The edges are read just behind the relaxed atoms.", "A negative barrier's size isn't reliable, since the edges were corrected after the charge had settled, and the k-mesh misses the band's extremum. It means that there is little or no barrier, and that the other is about the gap.", "The joined cell has rearranged, moving an atom of O in Ag₂SiO₃ by 2.8 Å, and another search could end elsewhere.", "The crystals have begun to react or mix, and the values include that. These atoms have lost at least half of their shortest bonds to their own crystal, and are bonded to the other: 1 Ag of Ag₂SiO₃ (from O to Ta)."]}, "run_times": ["structure search with the learned potential PET-MAD and D3 (114 atoms): 270 s on 16 vCPUs (AMD EPYC).", "r²SCAN+rVV10 potentials and edges of a bulk crystal in our DFT code (24 atoms): 16 s on 16 vCPUs (AMD EPYC).", "HSE06 band edges of a bulk crystal in our DFT code (24 atoms): 9 s on 60 vCPUs (AMD EPYC).", "r²SCAN+rVV10 relaxation of a slab in our DFT code, 3 runs (30 to 114 atoms): 79 to 478 s each on 16 vCPUs (Intel Xeon).", "r²SCAN+rVV10 single point of a slab in our DFT code, 3 runs (30 to 114 atoms): 58 to 388 s each on 16 vCPUs (AMD EPYC, Intel Xeon)."]}